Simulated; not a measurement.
{"series": "Pairs of a vacancy of O with a defect on a site of Zr in zircon-type ZrSiO4, at the charge -2", "what_changes": "the partner", "about": "These values are gathered from the members' own records, and the series may have further members that aren't given here. A pair of members is compared in the methods that have both. The methods disagree on it if two put it in opposite orders, each by more than any stated margin, and it's otherwise too close to tell if one is within that margin. Signs are counted likewise. A percentage is null where the mean size is within the margin. Agreement between methods doesn't show that they're right.", "quantities": [{"quantity": "the relaxation volume with the Fermi level tied to the valence band's edge, in Å³", "methods_and_checks": ["Plane-wave PAW DFT, from supercells' stresses, with each method on its own lattice. Against measurements, and as a share of their mean size, HSE06 missed the volumes of 12 dopants in Si, Ge, GaAs and diamond by 20% on average, the pressure shifts of 16 levels in Si, Ge, GaAs and InP by 19%, and the traceless dipoles of 6 defects in Si and diamond by 26%, with every clear sign right. Most of those levels' shifts are largely the band's own. No other host was checked, and so no oxide or nitride."], "members": [{"member": "La on a site of Zr", "HSE06": 15.0, "DD-r²SCAN": 14.9, "r²SCAN": 14.8}, {"member": "a vacancy of Zr", "HSE06": 9.9, "DD-r²SCAN": 8.9, "r²SCAN": 8.9}], "agreement": {"margin": 0.7, "all methods": {"on_each_member's_sign": {"agree": 2, "disagree": 0}, "on_each_pair's_order": {"agree": 1, "disagree": 0}}, "DD-r²SCAN against HSE06": {"on_each_member's_sign": {"agree": 2, "disagree": 0}, "on_each_pair's_order": {"agree": 1, "disagree": 0}, "mean_difference": -0.55, "mean_absolute_difference_as_percent_of_the_mean_size": 4.4, "mean_absolute_difference_in_changes_between_members_as_percent_of_their_mean_size": 17.6}, "r²SCAN against HSE06": {"on_each_member's_sign": {"agree": 2, "disagree": 0}, "on_each_pair's_order": {"agree": 1, "disagree": 0}, "mean_difference": -0.6, "mean_absolute_difference_as_percent_of_the_mean_size": 4.8, "mean_absolute_difference_in_changes_between_members_as_percent_of_their_mean_size": 15.7}}}]}